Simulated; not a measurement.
{"series": "added HX (0.8 per nm², or 1/6 for each (1×1) cell of the unreconstructed face), on bare rutile SnO₂(110)", "what_changes": "the halogen X", "about": "These values are gathered from the members' own records, and the series may have further members that aren't given here. A pair of members is compared in the methods that have both. The methods disagree on it if two put it in opposite orders, each by more than any stated margin, and it's otherwise too close to tell if one is within that margin. Signs are counted likewise. A percentage is null where the mean size is within the margin. Agreement between methods doesn't show that they're right.", "quantities": [{"quantity": "the mean energy of HX(g) → HX(surface, split or whole), in eV", "methods_and_checks": ["r²SCAN+rVV10, on the lowest structures that a search on learned potentials and DFT's relaxations found. A mean or a change counts from the starting surface. RPBE, rev-vdW-DF2 and HSE06 are single points on the r²SCAN+rVV10 structures and lattice, and of those only rev-vdW-DF2 has dispersion. The cell keeps the untreated lattice, so a modified layer can be strained. Energies have no zero-point, thermal or spin–orbit terms, and none is a barrier. These values haven't been checked against measurements."], "members": [{"member": "F", "note": "The added atoms lie on the surface, and break none of its back bonds. Still whole: 0 of the 1 HF.", "r²SCAN+rVV10": -2.29, "RPBE": -1.49, "rev-vdW-DF2": -1.93, "HSE06": -2.0}, {"member": "Cl", "note": "The added atoms lie on the surface, and break none of its back bonds. Still whole: 0 of the 1 HCl.", "r²SCAN+rVV10": -2.47, "RPBE": -1.54, "rev-vdW-DF2": -2.12, "HSE06": -2.16}, {"member": "Br", "note": "The added atoms lie on the surface, and break none of its back bonds. Still whole: 0 of the 1 HBr.", "r²SCAN+rVV10": -2.61, "RPBE": -1.64, "rev-vdW-DF2": -2.26, "HSE06": -2.28}], "agreement": {"margin": 0.03, "all methods": {"on_each_member's_sign": {"agree": 3, "disagree": 0}, "on_each_pair's_order": {"agree": 3, "disagree": 0}}, "RPBE against r²SCAN+rVV10": {"on_each_member's_sign": {"agree": 3, "disagree": 0}, "on_each_pair's_order": {"agree": 3, "disagree": 0}, "mean_difference": 0.9, "mean_absolute_difference_as_percent_of_the_mean_size": 36.6, "mean_absolute_difference_in_changes_between_members_as_percent_of_their_mean_size": 53.1}, "rev-vdW-DF2 against r²SCAN+rVV10": {"on_each_member's_sign": {"agree": 3, "disagree": 0}, "on_each_pair's_order": {"agree": 3, "disagree": 0}, "mean_difference": 0.353, "mean_absolute_difference_as_percent_of_the_mean_size": 14.4, "mean_absolute_difference_in_changes_between_members_as_percent_of_their_mean_size": 3.1}, "HSE06 against r²SCAN+rVV10": {"on_each_member's_sign": {"agree": 3, "disagree": 0}, "on_each_pair's_order": {"agree": 3, "disagree": 0}, "mean_difference": 0.31, "mean_absolute_difference_as_percent_of_the_mean_size": 12.6, "mean_absolute_difference_in_changes_between_members_as_percent_of_their_mean_size": 12.5}}}, {"quantity": "the rise of the vacuum level over the slab's inside, in eV", "methods_and_checks": ["r²SCAN+rVV10, on the lowest structures that a search on learned potentials and DFT's relaxations found. A mean or a change counts from the starting surface. RPBE, rev-vdW-DF2 and HSE06 are single points on the r²SCAN+rVV10 structures and lattice, and of those only rev-vdW-DF2 has dispersion. The cell keeps the untreated lattice, so a modified layer can be strained. Energies have no zero-point, thermal or spin–orbit terms, and none is a barrier. These values haven't been checked against measurements."], "members": [{"member": "F", "r²SCAN+rVV10": 0.03, "RPBE": 0.05, "rev-vdW-DF2": 0.04, "HSE06": 0.03}, {"member": "Cl", "r²SCAN+rVV10": -0.01, "RPBE": 0.03, "rev-vdW-DF2": 0.0, "HSE06": -0.01}, {"member": "Br", "r²SCAN+rVV10": -0.04, "RPBE": -0.02, "rev-vdW-DF2": -0.05, "HSE06": -0.06}], "agreement": {"margin": 0.03, "all methods": {"on_each_member's_sign": {"agree": 0, "disagree": 0, "too_close_to_tell": 3}, "on_each_pair's_order": {"agree": 1, "disagree": 0, "too_close_to_tell": 2}}, "RPBE against r²SCAN+rVV10": {"on_each_member's_sign": {"agree": 0, "disagree": 0, "too_close_to_tell": 3}, "on_each_pair's_order": {"agree": 1, "disagree": 0, "too_close_to_tell": 2}, "mean_difference": 0.0267, "mean_absolute_difference_as_percent_of_the_mean_size": null, "mean_absolute_difference_in_changes_between_members_as_percent_of_their_mean_size": 28.6}, "rev-vdW-DF2 against r²SCAN+rVV10": {"on_each_member's_sign": {"agree": 1, "disagree": 0, "too_close_to_tell": 2}, "on_each_pair's_order": {"agree": 2, "disagree": 0, "too_close_to_tell": 1}, "mean_difference": 0.00333, "mean_absolute_difference_as_percent_of_the_mean_size": null, "mean_absolute_difference_in_changes_between_members_as_percent_of_their_mean_size": 28.6}, "HSE06 against r²SCAN+rVV10": {"on_each_member's_sign": {"agree": 1, "disagree": 0, "too_close_to_tell": 2}, "on_each_pair's_order": {"agree": 2, "disagree": 0, "too_close_to_tell": 1}, "mean_difference": -0.00667, "mean_absolute_difference_as_percent_of_the_mean_size": null, "mean_absolute_difference_in_changes_between_members_as_percent_of_their_mean_size": 28.6}}}]}